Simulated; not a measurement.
{"reaction": "TaH3(CH3O)2 + BH3 → TaH4(CH3O) + BH2OCH3", "what": "Exchange of ligands in the gas: CH3O on Ta changes places with H on the B of BH3.", "about": "One reaction of two uncharged molecules in the gas. The first is a precursor for atomic layer or chemical vapour deposition, a fragment of one or the product of its earlier exchanges, and the other a co-reactant, etchant, by-product or radical that it may meet. Such reactions run where doses overlap, and are only analogues of those on a surface. The reaction was listed by rule, so the same pair may react faster in another way, and its molecules may never have been made. Each is taken as a monomer, though some, such as BH3 and many of Al's, dimerise. Formulas show which atoms are joined, and no multiple bonds.", "method": {"program": "PySCF 2.15.1, in Gaussian basis sets with density fitting. Elements beyond Kr have scalar-relativistic core potentials, and lighter ones no relativity.", "search": "The learned potential OrbMol-v2 searched each molecule's shapes, conformers and spins. It sought the path from random guesses with the bonds half made, and by drawing the free molecules together, and followed each saddle down on both sides. Isomers of one complex are taken to interconvert freely.", "structures": "The lowest few forms of each molecule and the lowest path's saddles were relaxed in ωB97X-D3(BJ), in def2-TZVP with def2-SVP on C and H. So were that path's intermediates, and the reactants' complex and the deepest one where the potential binds them by over 34 kJ/mol, in one whole spin. That functional also gave the harmonic vibrations (by finite differences), the dipoles, the Mayer bond orders and the Hirshfeld charges, whose free atoms are spherical, spin-restricted Hartree–Fock ones.", "energies": "Single points on those structures in def2-TZVPD, with no counterpoise correction. ωB97M-V is the main method, and each molecule has the spin that is lowest in it. Open shells are unrestricted, and so is a singlet saddle, pair's complex or molecule with a partly filled d shell, where ωB97X-D3(BJ) finds that lower. Those states were tested for stability only in that functional, from which the others start. The d⁰ molecules of Cr, Ru and Os were tested too, unless a doubt says otherwise, but are taken as open shells only where all four functionals prefer that by 8 kJ/mol or more, since exact exchange favours it. Other singlet molecules are restricted and untested. r²SCAN has no exact exchange, and usually puts barriers too low. Spin–orbit coupling is left out, but for the levels of free O, OH and halogen atoms, which are from separate first-order PBE0 runs in our DFT code.", "CCSD(T)": "On restricted Hartree–Fock orbitals with a frozen core, in def2-TZVPP, plus MP2's change on going to def2-QZVPP. It isn't extrapolated to a complete basis. Transition metals' outer s and p shells, and the d shells of Ga to Br and In to I, are correlated in these valence bases with no counterpoise correction, which overbinds their saddles and complexes (by up to 26 kJ/mol, or 39%, in a few tests in MP2).", "thermal_terms": "Ideal gases at 1 bar, of rigid rotors with unscaled harmonic vibrations, each in one conformer. The entropy of modes under about 100 cm⁻¹ is damped by Grimme's formula. All the methods share these terms.", "rates": "Transition-state theory from the free reactants over each saddle, with Eckart's tunnelling. That is in series with their meeting, as hard spheres 5 Å across, and with the products' parting, by detailed balance with such a meeting (or for a single product, with its falling apart at kT/h). They're forward rates, in the limit of high pressure, with any complex in a steady state. An error of 10 kJ/mol changes one eightfold at 300 °C. The shared entropies' error can be tenfold too, and isn't in the spread."}, "known_errors": ["Against measurements on small molecules, ωB97M-V missed three of our five marks. Its reaction enthalpies are off by 7 kJ/mol on average (8%) in 27 cases with no transition metal, which passed, and by 20 (24%) in 14 with one, which missed. Its 16 rates of abstraction are off threefold on average, which passed. Its 12 other rates are off twentyfold, and their changes between like cases by 106%, which missed. The worst are its only two of transition metals: Ti(NMe2)4 with NH3 is ten million times too slow, for no known reason, and Fe(CO)4 with H2, which changes spin, 20,000 times too fast. Its 20 activation energies are off by 7 kJ/mol (42%), which missed. In that order CCSD(T), which lacks that Ti case, is off by 6%, 16%, elevenfold, eightfold and 21%. Four more cases have no calculated rate. Nearly all the rates are of silanes and germanes, and none is of Mo, W, Ru, Rh or Ir, nor of an exchange between centres, a silylation, an addition to an oxo or a transfer of O.", "In 47 random cases with a rate, most of them small, a separate search from other random starts gave one over ten times higher in 1 (2%), by 300,000 times, and over ten times lower in 2.", "DFT refines only the potential's lowest saddle for a stage, unless that fails. "], "molecules": {"TaH3(CH3O)2": {"spin": "singlet", "reacting_bonds": ["Ta–O 1.86 Å, order 1.14"], "charges_e": ["Ta +0.59"], "dipole_D": 4.56, "symmetry_number": 2}, "BH3": {"spin": "singlet", "reacting_bonds": ["B–H 1.20 Å, order 0.98"], "charges_e": ["B +0.18"], "dipole_D": 0.0, "symmetry_number": 6}, "TaH4(CH3O)": {"spin": "singlet", "reacting_bonds": ["Ta–H 1.75 Å, order 0.97"], "charges_e": ["Ta +0.60"], "dipole_D": 2.88, "symmetry_number": 1}, "BH2OCH3": {"spin": "singlet", "reacting_bonds": ["B–O 1.34 Å, order 1.38"], "charges_e": ["B +0.19"], "dipole_D": 1.76, "symmetry_number": 1}}, "reaction_enthalpy_at_298_K_kJ_mol": {"ωB97M-V": 52.4, "PW6B95-D3(BJ)": 50.8, "PBE0-D3(BJ)": 49.1, "r²SCAN-D4": 52.9, "CCSD(T)": 64.0, "range": "14.9 kJ/mol, 28% of their mean size", "signs": "agree"}, "of_which_zero_point_kJ_mol": 4.9, "reaction_entropy_at_298_K_J_mol_K": 14.0, "ωB97M-V_reaction_free_energy_at_1_bar_kJ_mol": {"100 °C": 46.2, "200 °C": 43.6, "300 °C": 40.8, "400 °C": 37.9}, "paths": [{"whole_spin": "singlet", "tries": 80, "path": "The lowest found. A lower one may exist.", "stages": [{"no_barrier": "On the potential the free reactants can fall together into the products' complex with no barrier. ωB97X-D3(BJ) single points at 24 places on that approach, from +2 to -141 kJ/mol over those molecules in their lowest spins, show none over 4 kJ/mol, though one between two of them wouldn't show, and that functional and basis tend to bind more than ωB97M-V does."}], "lowest_complexes_found": [{"what": "the reactants' complex", "enthalpy_over_the_free_reactants_at_298_K_kJ_mol": {"ωB97M-V": -163.9, "PW6B95-D3(BJ)": -179.6, "PBE0-D3(BJ)": -184.7, "r²SCAN-D4": -185.8, "range": "21.9 kJ/mol, 12% of their mean size", "signs": "agree"}, "entropy_at_298_K_J_mol_K": -151.1, "parting": ["Ta–O 1.86 Å, order 1.17", "B–H 1.26 Å, order 0.64"], "forming": ["Ta–H 2.03 Å, order 0.30", "B–O 3.23 Å, order 0.00"], "other_bonds_between_the_two": ["Ta–B 2.30 Å, order 0.52", "H–B 1.26 Å, order 0.64"], "charge_on_the_first_reactants_atoms_e": 0.2}]}], "rates": {"no_saddle": "The methods enter only by the reaction's free energy, so their agreement says nothing of the rate's error.", "°C": [100, 200, 300, 400], "log10_rate_constant_cm3_per_molecule_and_s": {"ωB97M-V": [-15.9, -14.2, -13.1, -12.3], "PW6B95-D3(BJ)": [-15.7, -14.0, -12.9, -12.1], "PBE0-D3(BJ)": [-15.5, -13.8, -12.8, -12.0], "r²SCAN-D4": [-16.0, -14.3, -13.1, -12.3], "CCSD(T)": [-17.5, -15.5, -14.1, -13.2], "range": [2.0, 1.7, 1.3, 1.2]}, "ωB97M-V_log10_chance_per_collision": [-6.7, -5.0, -3.9, -3.2], "ωB97M-V_limited_at_300_°C_by": "the products' parting, so this is only a ceiling, and the need to line up can make the real rate far lower"}, "doubts": ["Some of these results are doubtful; see the notes after them."], "notes_on_the_results": {"doubts": ["At 100 °C and 1 bar a complex's free energy in ωB97M-V is 107 kJ/mol under both the free reactants' and the products'. So once collisions have cooled it the pair can be held there, and the products may come far more slowly than this rate, which counts only free reactants."]}, "run_times": ["search over shapes, conformers and spins, with the learned potential OrbMol-v2, 4 runs (4 to 14 atoms): 12 to 36 s each on 4 vCPUs (AMD EPYC).", "ωB97X-D3(BJ) relaxations and vibrations, and single points in four functionals, in PySCF, 3 runs (10 to 14 atoms): 307 to 468 s each on 8 vCPUs (AMD EPYC).", "search for forms with the ligands in other places, with the learned potential OrbMol-v2, 2 runs (10 to 14 atoms): 38 to 40 s each on 4 vCPUs (AMD EPYC).", "ωB97X-D3(BJ) relaxations and vibrations, and single points in four functionals, in PySCF, 3 runs (4 to 10 atoms): 14 to 404 s each on 4 vCPUs (AMD EPYC, Intel Xeon).", "search for a reaction's path, with the learned potential OrbMol-v2 (18 atoms): 530 s on 16 vCPUs (AMD EPYC).", "ωB97X-D3(BJ) single points along a path, in PySCF (18 atoms): 306 s on 8 vCPUs (Intel Xeon).", "ωB97X-D3(BJ) relaxation of a complex, its vibrations, and single points in four functionals, in PySCF (18 atoms): 880 s on 8 vCPUs (Intel Xeon).", "CCSD(T) in a triple-zeta basis, and MP2 in that and a quadruple-zeta one, in PySCF (14 atoms): 918 s on 16 vCPUs (AMD EPYC).", "CCSD(T) in a triple-zeta basis, and MP2 in that and a quadruple-zeta one, in PySCF, 2 runs (4 to 8 atoms): 5 to 63 s each on 4 vCPUs (AMD EPYC).", "CCSD(T) in a triple-zeta basis, and MP2 in that and a quadruple-zeta one, in PySCF (10 atoms): 529 s on 8 vCPUs (AMD EPYC)."]}